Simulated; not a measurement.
{"formula": "CaRu2GaP", "space_group": "I4mm", "property": "plasma frequency and Fermi velocity", "method": {"name": "r²SCAN", "program": "The DFT code and BoltzTraP2 26.3.1", "known_error": "In our tests on 28 metals, its plasma frequencies missed the measured ones by 13% in the median and were mostly too high, most of all in the magnets Fe and FeSn, at 1.7 and 2.6 times the measured."}, "notes": ["BoltzTraP2 interpolated the bands from 264 irreducible k-points. The sums over the Fermi surface are at 300 K, without spin–orbit coupling. The plasma frequency is Drude's, unscreened. All electrons are taken to have one mean free path λ, which isn't calculated. Correlations that make electrons heavier are left out."], "values": {"plasma_frequency_eV": 2.5, "rms_fermi_velocity_1e5_m_per_s": 3.52, "resistivity_times_mean_free_path_1e-16_ohm_m2": 29.0, "lowest_plasma_frequency_eV": 1.41, "highest_plasma_frequency_eV": 2.9, "resistivity_times_mean_free_path_along_best_axis_1e-16_ohm_m2": 22.1, "resistivity_times_mean_free_path_along_worst_axis_1e-16_ohm_m2": 77.6}, "structure": {"cell": {"a": 4.195, "c": 9.677}, "sites": [["Ca", "2a", 0, 0, 0], ["Ru", "4b", 0, 0.5, 0.2452], ["Ga", "2a", 0, 0, 0.3794], ["P", "2a", 0, 0, 0.6489]], "relaxed_in": "r²SCAN", "starting_structure": "a guess, made by putting other elements into another crystal's structure, and relaxing or resizing it with learned potentials"}, "ground_state": {"method": "r²SCAN", "program": "dft", "energy_above_hull_meV_per_atom": 0, "magnetic_order": "none"}, "notes_on_the_results": {"notes": ["The plasma frequency is 2.90 eV in the ab plane and 1.41 along c, with a root mean square of 2.50. On their own k-mesh, these sums have 0.33 states per eV and atom at the Fermi level.", "The resistivity times λ is 22.1 × 10⁻¹⁶ Ω m² in the ab plane and 77.6 along c, with a harmonic mean of 29.0."]}, "run_times": {"this_property": ["r²SCAN single point with band energies, 3 runs (5 atoms, 512 k-points): from 12 s (bands at 89 k-points) to 30 s (bands at 320 k-points) on 4 vCPUs (AMD EPYC), summing to 66 s.", "BoltzTraP2, band interpolation and Boltzmann transport, 2 runs (5 atoms, 5 bands): 3 s (89 irreducible k-points) and 4 s (264 irreducible k-points) on 4 vCPUs (AMD EPYC).", "Together these used 4.9 vCPU-minutes."]}}